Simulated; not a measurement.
{"material": "amorphous Si₉₃Mg₇ oxynitride with 18% N", "family": "silicate, aluminate and oxynitride glasses", "design": {"Al": 0, "Mg": 7, "Sr": 0, "La": 0, "Y": 0, "Sc": 0, "Ta": 0, "Ti": 0, "nitrogen": 18}, "nominal_atomic_percent": {"Si": 33.57, "Mg": 2.53, "O": 52.4, "N": 11.5}, "method": "One small cell of this glass, which a learned potential quenched from the melt. r²SCAN in the DFT code relaxed the atoms without spin, in a cell whose volume the potential had set, and HSE06 was run on the result. A gap lies between a cell's highest filled and lowest empty levels at Γ, so tail and defect states count. The formation energy is from the elements' crystals and O₂ and N₂ molecules, with no correction. The quench is many orders of magnitude faster than any real melt's, and the glass has no hydrogen or pores, so a deposited film may be denser or lighter. This composition may crystallise, unmix or lose nitrogen when it is really melted.", "check_against_measurements": "None of these values has been checked against measurements.", "atoms_in_the_cell": {"Mg": 2, "N": 10, "O": 43, "Si": 28}, "shows_crystalline_order": false, "formation_energy_ev_per_atom": -2.436, "r2scan_gap_ev": 3.888, "hse06_gap_ev": 4.845, "relaxation": {"converged": true, "steps": 7, "energy_change_ev": -0.129, "largest_force_left_ev_per_angstrom": 0.031}, "structure_from_the_learned_potential": {"cubic_cell_side_angstrom": 10.43, "positions_angstrom": {"Mg": [[1.892, 3.33, 2.529], [2.569, 8.501, 10.365]], "N": [[5.851, 0.471, 6.408], [1.588, 1.956, 1.051], [6.084, 1.203, 3.314], [4.185, 6.708, 3.892], [8.538, 10.407, 7.323], [1.334, 5.216, 7.813], [7.359, 2.57, 7.85], [0.077, 5.725, 5.173], [5.946, 0.123, 1.089], [8.884, 8.191, 1.536]], "O": [[7.795, 6.676, 3.848], [0.224, 2.983, 3.87], [3.365, 0.481, 2.282], [7.933, 4.235, 9.569], [2.02, 7.726, 5.34], [8.754, 6.824, 9.563], [2.84, 0.3, 9.767], [9.549, 3.763, 6.69], [2.17, 2.251, 8.611], [7.713, 9.962, 4.805], [0.548, 5.126, 2.635], [10.09, 4.85, 0.227], [0.707, 0.137, 8.029], [3.696, 8.072, 1.408], [7.328, 4.789, 5.905], [4.971, 9.473, 8.65], [6.17, 7.556, 2.074], [4.59, 5.165, 1.514], [6.74, 0.664, 9.138], [3.305, 4.037, 3.544], [7.88, 5.741, 1.354], [8.711, 1.272, 2.659], [1.131, 9.501, 1.294], [0.339, 7.863, 3.377], [7.431, 2.3, 0.659], [0.875, 0.64, 3.202], [9.514, 9.424, 9.683], [3.631, 6.144, 6.681], [2.186, 4.738, 0.814], [3.913, 3.0, 0.031], [3.193, 0.169, 7.082], [9.878, 8.504, 5.707], [5.95, 4.685, 3.662], [7.571, 2.218, 5.329], [8.571, 4.307, 3.69], [9.299, 1.652, 9.382], [2.512, 7.59, 8.704], [9.883, 0.768, 5.156], [0.894, 7.115, 0.908], [3.759, 5.359, 9.244], [4.855, 9.26, 3.461], [4.463, 8.521, 6.081], [6.983, 8.591, 9.958]], "Si": [[10.129, 4.574, 3.905], [4.941, 0.141, 2.507], [7.176, 1.28, 1.904], [9.997, 1.431, 3.69], [2.628, 2.007, 10.185], [8.528, 8.291, 10.245], [3.595, 7.25, 5.486], [8.604, 5.426, 10.372], [4.662, 7.849, 2.644], [7.079, 0.907, 7.55], [0.16, 8.271, 1.849], [7.325, 5.159, 4.307], [2.739, 6.123, 8.113], [7.932, 3.37, 6.481], [9.629, 0.234, 8.627], [0.479, 7.469, 4.943], [9.053, 9.923, 5.753], [2.205, 0.651, 8.239], [5.997, 9.87, 9.91], [4.632, 9.811, 7.043], [6.705, 0.851, 4.886], [4.434, 5.092, 3.202], [7.94, 2.604, 9.527], [0.821, 5.51, 1.073], [7.679, 7.1, 2.255], [3.73, 4.627, 0.237], [1.774, 0.515, 1.876], [0.237, 4.945, 6.71]]}}, "structure_relaxed_by_dft": {"cubic_cell_side_angstrom": 10.43, "positions_angstrom": {"Mg": [[1.913, 3.325, 2.538], [2.639, 8.525, 10.355]], "N": [[5.853, 0.455, 6.424], [1.564, 1.951, 1.047], [6.061, 1.214, 3.314], [4.169, 6.723, 3.879], [8.548, 10.419, 7.311], [1.272, 5.31, 7.821], [7.339, 2.577, 7.856], [0.065, 5.708, 5.15], [5.952, 0.122, 1.099], [8.898, 8.183, 1.52]], "O": [[7.831, 6.649, 3.845], [0.217, 2.97, 3.873], [3.364, 0.476, 2.248], [7.96, 4.22, 9.56], [2.002, 7.721, 5.355], [8.752, 6.813, 9.551], [2.846, 0.324, 9.775], [9.543, 3.744, 6.665], [2.167, 2.274, 8.621], [7.708, 9.968, 4.793], [0.517, 5.088, 2.617], [10.119, 4.855, 0.187], [0.714, 0.143, 8.053], [3.778, 8.127, 1.384], [7.311, 4.78, 5.895], [4.973, 9.5, 8.676], [6.199, 7.565, 2.1], [4.589, 5.196, 1.5], [6.798, 0.672, 9.152], [3.318, 4.041, 3.545], [7.896, 5.737, 1.35], [8.693, 1.26, 2.677], [1.157, 9.486, 1.288], [0.35, 7.864, 3.373], [7.421, 2.322, 0.682], [0.875, 0.618, 3.203], [9.505, 9.416, 9.661], [3.6, 6.135, 6.67], [2.192, 4.721, 0.841], [3.898, 3.007, 0.063], [3.19, 0.183, 7.093], [9.867, 8.495, 5.695], [5.94, 4.698, 3.651], [7.569, 2.184, 5.358], [8.544, 4.252, 3.685], [9.294, 1.645, 9.393], [2.514, 7.613, 8.708], [9.887, 0.753, 5.153], [0.928, 7.099, 0.923], [3.721, 5.354, 9.236], [4.885, 9.278, 3.476], [4.426, 8.52, 6.108], [6.981, 8.598, 9.972]], "Si": [[10.101, 4.552, 3.892], [4.933, 0.138, 2.504], [7.157, 1.28, 1.913], [9.995, 1.416, 3.69], [2.622, 2.019, 10.194], [8.527, 8.275, 10.231], [3.581, 7.242, 5.484], [8.624, 5.412, 10.367], [4.683, 7.87, 2.66], [7.083, 0.909, 7.547], [0.175, 8.254, 1.838], [7.32, 5.145, 4.3], [2.73, 6.152, 8.107], [7.921, 3.369, 6.477], [9.633, 0.24, 8.626], [0.475, 7.46, 4.936], [9.044, 9.917, 5.741], [2.212, 0.681, 8.251], [6.022, 9.891, 9.911], [4.618, 9.807, 7.064], [6.684, 0.841, 4.892], [4.421, 5.104, 3.186], [7.922, 2.58, 9.533], [0.828, 5.499, 1.068], [7.701, 7.088, 2.262], [3.73, 4.64, 0.236], [1.767, 0.515, 1.869], [0.225, 4.944, 6.699]]}}, "run_times": ["a learned potential's quench at 7 K/ps in LAMMPS, 4 melts to a run, 4 runs (399 atoms): 4,934 to 5,841 s each on 4 vCPUs (AMD EPYC).", "a learned potential's quench of 6 small cells in LAMMPS (83 atoms): 356 s on 4 vCPUs (AMD EPYC).", "r²SCAN relaxation, 6 runs (78 to 83 atoms): 16 to 60 s each on 16 vCPUs (AMD EPYC).", "r²SCAN single point, 6 runs (78 to 83 atoms): 7 to 10 s each on 16 vCPUs (AMD EPYC).", "HSE06 single point, 6 runs (78 to 83 atoms): 14 to 23 s each on 16 vCPUs (AMD EPYC)."]}